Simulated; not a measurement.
{"film": "amorphous Ga₂O₃", "defect": "an oxygen vacancy", "series": "Oxygen vacancies in amorphous Ga₂O₃, from site to site", "method": "Plane-wave PAW DFT in our DFT code, at the one k-point (¼, ¼, ¼) and at the film's own fixed lattice. r²SCAN found the structures, with the middle of a smooth cutoff at 330 eV in the searches and then at 540 eV. HSE06, DD-PBE0 and HISS are single points at those structures, at 510 eV. DD-PBE0 has 1/ε∞ = 0.307 of exact exchange, by the film's calculated ε∞, and HISS is a double range-separated hybrid. An even number of electrons was relaxed without spin, and then tested for a lower magnetic state in r²SCAN, but in the hybrids only at saddles with a narrow gap. \"HSE06, relaxed\" is no single point, but has each structure converged again in HSE06. At each charge DFT relaxed starting structures about the site, and for a full shell that stayed there a learned potential proposed more. The lowest form at the site was taken, which needn't be the lowest in the cell. Where hops were searched, it then settled, step by step, into any lower minimum that it reaches with its electrons kept, either over less than 0.2 eV or, if that minimum is no hop away, by a way no higher than its lowest hop. Values are for the settled form unless they say otherwise. A vacancy lies at that O site of the perfect film which is left over when all O are matched to those by the least movement, so it can move while trapped electrons stay on some of the same metals. An ionised one often settles at another site, and its main level then includes that move. Annealing, which wasn't done, would let an ionised one find lower sites and the glass close up further about it, and so raise its levels. A hop moves an O or H by over 1.5 Å to another site, or changes what an H is bonded to. It keeps any trapped electrons at every minimum and saddle on its way, and in r²SCAN has a barrier back of at least 0.15 eV. Its barrier is r²SCAN's highest saddle over the start, with no zero-point energy or correction for images. Where it has several, those within 0.1 eV of that one were tested too, and some lower ones, as where its prefactor is large. Its rate adds the waiting time over any of them that lengthens the wait by a quarter or more in some method. An untested one may still be the slowest. A rate is along that one way, and counts no time in any minimum but the start. A hop's end may fall further. A single hop may be undone, so these aren't the activation energies of diffusion. Climbing-image nudged elastic bands (NEBs) ran towards the likeliest neighbouring minima. A saddle was sought at each hump, and any that converged was relaxed down both sides, until saddles, or NEBs with no hump, joined the two ends, or a few rounds had run. The lowest hops found are given, with each sort of end in turn. Rates are from harmonic transition-state theory with quantum modes and no thermal expansion, times Skodje and Truhlar's tunnelling factor for a parabolic barrier. A prefactor is one saddle's rate divided by exp(−barrier/kT), so it includes the zero-point energy, which the barrier leaves out. Every method's rate has r²SCAN's prefactor, in which any other mode within 15 cm⁻¹ of zero counts as 15. The modes are the whole cell's, at the lower cutoff. Structures and charges are r²SCAN's. In, Ga and Zn count as bonded to O within 2.65, 2.35 and 2.5 Å, and to H within 2.45, 2.2 and 2.25. A bond to O is broken or made if it passes that by 0.15 Å on both sides. Coordinates are in Å from the O, the vacant site, the H or the middle of two H.", "film's_making": "The film is modelled by 8 cubic, periodic and stoichiometric cells of 180 atoms, with no surface and no hydrogen of their own. A learned potential cooled each from a melt, at 10 K/ps from 1,900 to 700 K, at no pressure. r²SCAN relaxed the cells to zero pressure, though a cube keeps a shear stress of about 1 GPa, and aged them: it put a vacancy (neutral, and +2) or a proton at each O, or a hydride beside each metal atom, relaxed, undid that and relaxed again, and kept any form that was over 0.04 eV lower with no O–O or metal–metal bond. A wider search can still find lower ones. A sputtered or ALD film isn't made so, and its structure may differ.", "known_errors": "At 34 sites r²SCAN's search was repeated with twice the effort and another seed. Of their 50 lowest barriers, 37 stayed within 0.05 eV. The rest moved by a median of 24%, and three several-fold, mostly as the defect began in another form. At the full cutoff and with opposite finite differences, 12 hops' r²SCAN prefactors moved by 0.08 of a decade (root mean square; 20%), but the harmonic approximation itself wasn't tested. Converged again in cells eight times as large, in r²SCAN at the lower cutoff, 61 barriers moved by 0.10 eV (root mean square; 12% of their mean), and most where the defect rearranges the film widely. Nine more had saddles whose filled level lay over r²SCAN's conduction edge or within 0.3 eV of it, and at least four of those ionised. Even with their electrons kept at the defect, the nine fell by 25% on average (17% in HSE06 at those structures), and two by over 75%. At the same structures, 31 r²SCAN barriers differed in VASP by 0.05 eV (root mean square; 6%). Against the RPA at the same structures, 36 barriers of defects with H were on average 12% lower in r²SCAN, and 7 to 8% in HSE06 and DD-PBE0, while HISS's scattered by 12%. For 24 of bare vacancies, the root mean square difference was 5% in HSE06 and DD-PBE0, 10% in r²SCAN and 14% in HISS. ", "lab_check": "We found no measured barrier or rate that is known to be this defect's, so these values are unchecked. Models of films' anneals and transistors' drift that were built on like calculations have missed their tests against measurements.", "cell": {"atoms": "Ga72 O108", "side_Å": 12.96, "film's_density_g/cm³": 5.26}, "site": "cell 8, site 156 (Ga3), an O that was chosen at random, apart from its cell's others", "charges": [{"charge": "+2", "start": {"vacant_O_site_in_the_perfect_film,_which_isn't_the_chosen_one": {"its_metals_(and_how_many_O_each_has)": "Ga at 1.81 Å (4 O), Ga at 1.88 Å (5 O), Ga at 1.99 Å (5 O)", "Bader_charge_e": -1.31, "electron's_potential_energy_over_the_mean_at_O_eV": 0.37}}, "search": "21 relaxations at neighbouring places, 58 NEBs and 64 saddles", "hops": [{"hop": "the vacancy moves", "saddles_on_the_way": 1, "film's_change": {"furthest_move": "O by 2.06 Å", "move_over_0.5_Å": "3 O and 3 Ga", "bonds_broken": "4 Ga–O", "bonds_made": "3 Ga–O"}, "saddle": {"its_unstable_mode_moves_most": "O", "moving_O's_metals": "Ga at 1.83 Å (4 O), Ga at 1.84 Å (4 O), Ga at 2.32 Å (6 O)", "atoms_within_3.5_Å_of_the_moving_O_xyz": "O 0.00 0.00 0.00; Ga 1.17 -0.39 -1.36; Ga -0.83 0.62 1.52; Ga 1.73 -0.55 1.44; O 0.36 -1.97 1.54; O 0.74 0.72 2.48; O 2.54 -1.01 -0.28; Ga -1.10 -2.59 0.59; O -1.70 2.15 1.18; O 0.73 -2.04 -2.13; O 1.27 0.93 -2.62; O 1.01 2.95 -0.38; O -1.87 -2.38 -1.08; O -2.14 -0.30 2.53; Ga 2.56 2.25 0.23", "imaginary_wavenumber_cm⁻¹": 119}, "end": {"metals_about_the_emptied_site": "Ga3"}, "end_over_the_start_eV": {"r²SCAN": -0.42, "HSE06": -0.34, "DD-PBE0": -0.31, "HISS": -0.27, "HSE06, relaxed": -0.34}, "barrier_eV": {"r²SCAN": 0.5, "HSE06": 0.51, "DD-PBE0": 0.51, "HISS": 0.54, "HSE06, relaxed": 0.51}, "barrier's_range_across_methods": {"eV": 0.03, "percent_of_their_mean": 6}, "repeats": [{"method": "Exact exchange with RPA correlation in our DFT code, on r²SCAN's orbitals, with a screening cutoff of 200 eV and at the same k-point and structures. The program warns of so coarse a mesh, but in one InGaZnO₄ cell a 2×2×2 one moved a level and two barriers by under 0.01 eV (about 1% of a barrier).", "barrier_eV": 0.52}], "zero-point_change_eV": -0.02, "rates": {"100 °C": {"prefactor_THz": 9.6, "log10_of_the_rate_per_second": {"r²SCAN": 6.2, "HSE06": 6.1, "DD-PBE0": 6.0, "HISS": 5.7, "HSE06, relaxed": 6.1}, "range_in_decades": 0.4}, "250 °C": {"prefactor_THz": 9.2, "log10_of_the_rate_per_second": {"r²SCAN": 8.1, "HSE06": 8.1, "DD-PBE0": 8.0, "HISS": 7.8, "HSE06, relaxed": 8.0}, "range_in_decades": 0.3}, "400 °C": {"prefactor_THz": 9.0, "log10_of_the_rate_per_second": {"r²SCAN": 9.2, "HSE06": 9.1, "DD-PBE0": 9.1, "HISS": 8.9, "HSE06, relaxed": 9.1}, "range_in_decades": 0.2}}}, {"hop": "the vacancy moves", "saddles_on_the_way": 3, "at_the_highest": "a rearrangement on the way", "film's_change": {"furthest_move": "O by 1.85 Å", "move_over_0.5_Å": "8 O and 3 Ga", "bonds_broken": "8 Ga–O", "bonds_made": "5 Ga–O"}, "saddle": {"its_unstable_mode_moves_most": "Ga", "moving_O's_metals": "Ga at 1.83 Å (4 O), Ga at 1.86 Å (5 O)", "atoms_within_3.5_Å_of_the_moving_O_xyz": "O 0.00 0.00 0.00; Ga 0.24 1.06 1.47; Ga 0.18 -1.80 0.44; O 1.76 -1.37 1.48; Ga -2.41 -0.29 1.27; O -0.54 -2.42 -1.24; O -1.46 -2.00 1.38; O -1.01 0.26 2.64; O -0.50 2.69 1.24; O 1.96 1.29 2.15; Ga 2.69 0.13 -1.71; Ga 0.14 -1.57 -2.83; O 1.95 -1.47 -2.22; O -3.01 1.39 0.60; Ga 3.14 -0.01 1.46", "imaginary_wavenumber_cm⁻¹": 106}, "end": {"metals_about_the_emptied_site": "Ga3"}, "end_over_the_start_eV": {"r²SCAN": 0.06, "HSE06": 0.06, "DD-PBE0": 0.06, "HISS": -0.01, "HSE06, relaxed": 0.06}, "barrier_eV": {"r²SCAN": 0.76, "HSE06": 0.71, "DD-PBE0": 0.67, "HISS": 0.56, "HSE06, relaxed": 0.71}, "barrier's_range_across_methods": {"eV": 0.2, "percent_of_their_mean": 30}, "zero-point_change_eV": 0.02, "other_saddles_that_slow_it": [{"over_r²SCAN's_highest_eV": {"r²SCAN": -0.01, "HSE06": 0.0, "DD-PBE0": 0.01, "HISS": 0.04}, "imaginary_wavenumber_cm⁻¹": 86, "zero-point_change_eV": 0.01, "prefactor_THz": {"100 °C": 23.0, "250 °C": 28.0, "400 °C": 31.0}}, {"over_r²SCAN's_highest_eV": {"r²SCAN": -0.06, "HSE06": -0.1, "DD-PBE0": -0.15, "HISS": -0.21}, "imaginary_wavenumber_cm⁻¹": 130, "zero-point_change_eV": 0.04, "prefactor_THz": {"100 °C": 21.0, "250 °C": 32.0, "400 °C": 39.0}}], "rates": {"100 °C": {"prefactor_THz": 51.0, "log10_of_the_rate_per_second": {"r²SCAN": 2.9, "HSE06": 3.6, "DD-PBE0": 4.0, "HISS": 5.2, "HSE06, relaxed": 3.6}, "range_in_decades": 2.2}, "250 °C": {"prefactor_THz": 70.0, "log10_of_the_rate_per_second": {"r²SCAN": 5.9, "HSE06": 6.5, "DD-PBE0": 6.7, "HISS": 7.6, "HSE06, relaxed": 6.4}, "range_in_decades": 1.6}, "400 °C": {"prefactor_THz": 80.0, "log10_of_the_rate_per_second": {"r²SCAN": 7.6, "HSE06": 8.0, "DD-PBE0": 8.2, "HISS": 8.9, "HSE06, relaxed": 8.0}, "range_in_decades": 1.3}}, "notes": ["Its rates count the other saddles given too, while the barrier and the prefactor beside them are those of r²SCAN's highest alone. A height over it is from single points at both saddles, as the search left them, with spin tested only at a narrow gap. Relaxed HSE06 takes HSE06's."]}, {"hop": "the vacancy moves", "saddles_on_the_way": 4, "at_the_highest": "a rearrangement on the way", "film's_change": {"furthest_move": "O by 1.61 Å", "move_over_0.5_Å": "9 O and 2 Ga", "bonds_broken": "8 Ga–O", "bonds_made": "6 Ga–O"}, "saddle": {"its_unstable_mode_moves_most": "O", "moving_O's_metals": "Ga at 1.86 Å (5 O), Ga at 1.88 Å (5 O), Ga at 2.33 Å (5 O)", "atoms_within_3.5_Å_of_the_moving_O_xyz": "O 0.00 0.00 0.00; Ga 1.65 -0.09 0.85; Ga -0.63 1.10 -1.39; Ga -0.70 1.67 1.47; O -0.64 2.62 -0.13; O 0.93 1.32 2.17; O -1.09 -0.43 -2.48; O -1.87 0.39 2.12; Ga 0.07 -1.82 -2.25; O 2.82 0.79 -0.27; O 2.44 -1.79 0.69; O 0.76 1.84 -2.42; O 1.96 -1.80 -2.15; O -2.51 1.52 -1.81", "imaginary_wavenumber_cm⁻¹": 91}, "end": {"metals_about_the_emptied_site": "Ga3"}, "end_over_the_start_eV": {"r²SCAN": 0.33, "HSE06": 0.38, "DD-PBE0": 0.39, "HISS": 0.35, "HSE06, relaxed": 0.37}, "barrier_eV": {"r²SCAN": 0.8, "HSE06": 0.84, "DD-PBE0": 0.86, "HISS": 0.84, "HSE06, relaxed": 0.84}, "barrier's_range_across_methods": {"eV": 0.06, "percent_of_their_mean": 7}, "zero-point_change_eV": -0.04, "other_saddles_that_slow_it": [{"over_r²SCAN's_highest_eV": {"r²SCAN": -0.03, "HSE06": -0.13, "DD-PBE0": -0.19, "HISS": -0.28}, "imaginary_wavenumber_cm⁻¹": 106, "zero-point_change_eV": 0.02, "prefactor_THz": {"100 °C": 51.0, "250 °C": 70.0, "400 °C": 80.0}}, {"over_r²SCAN's_highest_eV": {"r²SCAN": -0.07, "HSE06": -0.15, "DD-PBE0": -0.2, "HISS": -0.27}, "imaginary_wavenumber_cm⁻¹": 63, "zero-point_change_eV": 0.0, "prefactor_THz": {"100 °C": 130.0, "250 °C": 150.0, "400 °C": 170.0}}, {"over_r²SCAN's_highest_eV": {"r²SCAN": -0.09, "HSE06": -0.23, "DD-PBE0": -0.33, "HISS": -0.49}, "imaginary_wavenumber_cm⁻¹": 130, "zero-point_change_eV": 0.04, "prefactor_THz": {"100 °C": 21.0, "250 °C": 32.0, "400 °C": 39.0}}], "rates": {"100 °C": {"prefactor_THz": 660.0, "log10_of_the_rate_per_second": {"r²SCAN": 3.2, "HSE06": 3.4, "DD-PBE0": 3.2, "HISS": 3.4, "HSE06, relaxed": 3.4}, "range_in_decades": 0.3}, "250 °C": {"prefactor_THz": 650.0, "log10_of_the_rate_per_second": {"r²SCAN": 6.2, "HSE06": 6.5, "DD-PBE0": 6.5, "HISS": 6.7, "HSE06, relaxed": 6.5}, "range_in_decades": 0.5}, "400 °C": {"prefactor_THz": 650.0, "log10_of_the_rate_per_second": {"r²SCAN": 7.8, "HSE06": 8.1, "DD-PBE0": 8.2, "HISS": 8.5, "HSE06, relaxed": 8.2}, "range_in_decades": 0.6}}, "notes": ["Its rates count the other saddles given too, while the barrier and the prefactor beside them are those of r²SCAN's highest alone. A height over it is from single points at both saddles, as the search left them, with spin tested only at a narrow gap. Relaxed HSE06 takes HSE06's."]}]}, {"charge": "0", "start": {"vacant_O_site_in_the_perfect_film": {"its_metals_(and_how_many_O_each_has)": "Ga at 1.90 Å (4 O), Ga at 1.90 Å (4 O), Ga at 1.98 Å (5 O)", "Bader_charge_e": -1.35, "electron's_potential_energy_over_the_mean_at_O_eV": -0.13}, "trapped_electrons": {"of_the_highest_filled_level": "Ga with 3 O has 21% (and gains 0.68 e), Ga with 3 O has 18% (and gains 0.56 e)", "closest_of_those_metals": "Ga–Ga at 2.52 Å, against 3.22 in the perfect film"}}, "search": "15 relaxations at neighbouring places, 15 NEBs and 13 saddles", "ionising": "It can give electrons to the conduction band. In r²SCAN the lowest such way found has its top 1.22 eV over the start. That is only an upper bound, and has no rate, since the band lies well over its true edge at this k-point. That way is lower than any hop that was found at this charge, so in r²SCAN it would probably ionise first.", "hops": [{"hop": "the vacancy moves", "saddles_on_the_way": 2, "at_the_highest": "a rearrangement on the way", "film's_change": {"furthest_move": "O by 2.63 Å", "move_over_0.5_Å": "4 O and 4 Ga", "bonds_broken": "4 Ga–O", "bonds_made": "6 Ga–O"}, "saddle": {"its_unstable_mode_moves_most": "O", "moving_O's_metals": "Ga at 1.87 Å (4 O), Ga at 1.89 Å (4 O), Ga at 1.96 Å (3 O)", "atoms_within_3.5_Å_of_the_moving_O_xyz": "O 0.00 0.00 0.00; Ga 0.50 -1.75 0.40; Ga 0.69 1.71 0.44; Ga -1.92 -0.21 -0.37; O 1.90 -1.96 -0.76; O -0.02 2.05 2.10; O -0.04 2.90 -0.70; O 2.50 0.68 -1.73; O -2.22 -1.69 -1.47; O -2.62 1.21 -1.33; Ga 1.05 0.38 -3.00; O 1.45 -2.06 2.00; O -0.69 -3.15 0.32; O -0.56 1.23 -3.03", "imaginary_wavenumber_cm⁻¹": 167}, "end": {"trapped_electrons": {"in_a_bond_whose_level_is_mixed_with_r²SCAN's_highest_valence_state,_or_lies_under_it": "Ga with 3 O (and gains 0.54 e), Ga with 3 O (and gains 0.72 e)", "closest_of_those_metals": "Ga–Ga at 2.50 Å, against 3.18 in the perfect film"}, "metals_about_the_emptied_site": "Ga3"}, "end_over_the_start_eV": {"r²SCAN": 0.17, "HSE06": 0.29, "DD-PBE0": 0.39, "HISS": 0.52, "HSE06, relaxed": 0.29}, "barrier_eV": {"r²SCAN": 1.83, "HSE06": 2.24, "DD-PBE0": 2.63, "HISS": 3.05, "HSE06, relaxed": 2.25}, "barrier's_range_across_methods": {"eV": 1.23, "percent_of_their_mean": 51}, "zero-point_change_eV": -0.21, "other_saddles_that_slow_it": [{"over_r²SCAN's_highest_eV": {"r²SCAN": -0.11, "HSE06": -0.38, "DD-PBE0": -0.59, "HISS": -0.77}, "imaginary_wavenumber_cm⁻¹": 151, "zero-point_change_eV": -0.14, "prefactor_THz": {"100 °C": 2900.0, "250 °C": 1600.0, "400 °C": 1300.0}}], "rates": {"100 °C": {"prefactor_THz": 63000.0, "log10_of_the_rate_per_second": {"DD-PBE0": -18.7}}, "250 °C": {"prefactor_THz": 26000.0, "log10_of_the_rate_per_second": {"DD-PBE0": -8.9}}, "400 °C": {"prefactor_THz": 17000.0, "log10_of_the_rate_per_second": {"DD-PBE0": -3.4}}}, "notes": ["At the saddle, in r²SCAN, HSE06, HISS and relaxed HSE06, the highest filled level lies over the conduction edge or within 0.3 eV of it, so in a larger cell the band may take its electrons.", "At the saddle, in HISS, two electrons are unpaired, though the structure was found without spin.", "Its prefactor is unusually large, as the modes are much softer at the saddle. The harmonic rate may be too high.", "Its rates count the other saddle given too, while the barrier and the prefactor beside them are those of r²SCAN's highest alone. A height over it is from single points at both saddles, as the search left them, with spin tested only at a narrow gap."]}]}], "note_on_the_runs": "A run of rough relaxations has up to four, with the time of all and the steps of the longest.", "run_times": ["rough r²SCAN relaxations of a search, in our DFT code, 12 runs (179 atoms): 98 to 625 s each on 8 vCPUs (AMD EPYC).", "rough r²SCAN bands, with their saddles and descents, in our DFT code, 73 runs (179 atoms): 148 to 1,601 s each on 8 vCPUs (AMD EPYC, Intel Xeon).", "r²SCAN saddle search and single point, in our DFT code, 5 runs (179 atoms): 303 to 532 s each on 8 vCPUs (AMD EPYC, Intel Xeon).", "single points in HSE06, DD-PBE0, HISS, with the search for lower states, in our DFT code, 5 runs (179 atoms): 34 to 155 s each on one H200.", "HSE06 saddle search and single point, in our DFT code, 2 runs (179 atoms): 27 to 31 s each on one H200.", "r²SCAN relaxation and single point, in our DFT code, 4 runs (179 atoms): 224 to 270 s each on 8 vCPUs (AMD EPYC).", "HSE06 relaxation and single point, in our DFT code, 3 runs (179 atoms): 18 to 26 s each on one H200.", "the whole cell's rough r²SCAN force constants, by finite differences, in our DFT code, 4 runs (179 atoms): 164 to 197 s each on one H200.", "single points in HSE06, DD-PBE0, HISS, with the search for lower states, in our DFT code, 3 runs (179 atoms): 36 to 43 s each on one H100.", "HSE06 saddle search and single point, in our DFT code, 2 runs (179 atoms): 27 to 28 s each on one H100.", "the whole cell's rough r²SCAN force constants, by finite differences, in our DFT code, 6 runs (179 atoms): 167 to 207 s each on one H100.", "HSE06 relaxation and single point, in our DFT code (179 atoms): 24 s on one H100.", "single point with r²SCAN, then the RPA, in our DFT code, 3 runs (179 atoms): 82 to 87 s each on one H200.", "single points in r²SCAN, HSE06, DD-PBE0, HISS, with the search for lower states, in our DFT code, 8 runs (179 atoms): 38 to 191 s each on one H100."]}